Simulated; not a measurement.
{"subject": "The ideal tensile strength of the Σ9 (221)[1-10] symmetric tilt boundary of Cu (fcc), with O as an interstitial", "series": ["Tensile strength of the Σ9 (221)[1-10] symmetric tilt boundary of Cu (fcc) with guests, at 2.6 atoms per nm²", "Tensile strength of grain boundaries of Cu (fcc) with O"], "method": "Plane-wave PAW DFT in VASP 6.6.1 (our patched build, which its runs name), at 0 K, without vibrations or spin–orbit coupling. A periodic bicrystal is stretched along its boundaries' normal, with its width held at the bulk's and no shear strain, and its atoms are relaxed at each step. The strength is the highest normal stress on that path. r²SCAN, PBEsol and RPBE each have a path of their own, on their own lattice and with their own random shaking. The cell is too small for a crack or a dislocation to start locally, so this is an ideal strength, far above a real one. The cell has 80 sites, is 5.1 Å across at its narrowest, and has two equivalent boundaries about 12 Å apart. Their starting form was proposed by a search on potentials, relaxed by DFT in our DFT code, and scaled to VASP's lattice. Strains count from that clean cell's height. Each boundary has one O atom for every 0.39 nm², started at the site that was lowest for it in a wider cell, though another may be lower at this coverage. Whether so much would gather there isn't tested. A large guest's path starts compressed, and that of a small one on a site may start stretched. The clean boundary is pulled in the same cell, which may be wider than its smallest repeat, and so weaker. The steps are of 3% strain, until the stress has fallen by a fifth, or for three steps after its highest. A bicrystal goes on past such a fall while it has slid more than it has opened, and for up to six steps after its highest while its stress is rising again. Two more, of 1.5% and 0.75%, then start from the highest point so far, and from any earlier peak that it fell a fifth from. Each step's start is shaken by 0.02 Å, and relaxed without symmetry, by an optimiser of ours, to 0.008 eV/Å, or until its stress is 30% under the highest. So a stress that is marked as not fully relaxed shows only where we stopped, and might have fallen to nothing. No test for saddles follows, and the highest point usually lies slightly past an instability. The datasets are Cu and O, the cutoff is 520 eV, and the Gaussian smearing is 0.15 eV. The bicrystal's mesh is 6×4×1. Stresses are corrected for the basis's own (Pulay) stress, which was found from the bulk's energies, and is +0.1 GPa in r²SCAN. The k-points that are listed for the lattice's runs are counted before the crystal's symmetry reduced them. The paths have no spin.", "known_errors": "In our tests, other shaking and a finer k-mesh changed 15 strengths of six boundaries by a median 2%, but one by over 10% (Cu with Bi), and moved Cu's stresses before the peak by up to 9% of its strength, and Al's by about 5%. Merely rerunning an Ir boundary that rearranges changed its strength by up to 12%. Doubling the cell's narrow side lowered the strength of Mo's Σ5 (310) by 11%, and made the Σ3 (111) of Mo and W give way sooner too, but didn't change that of NiAl's Σ5 (310). A second code, our DFT code, with the unstretched cell's height and shear relaxed, gave seven r²SCAN strengths from 5% lower to 0.5% higher. ", "lab_check": "This sort passed its lab check, of the sign of a guest's effect in metals, but with no margin. By the median of two or three boundaries, r²SCAN had the right sign for 36 of 37 pairs of guest and metal that mechanical tests find embrittled, and for 4 of 6 that they find strengthened. Three of those six changes are within 2% of zero, and it wrongly has Th weaken Ir by about 30%. Two more pairs had too few values. Most of the measurements are loose, and the strengths' sizes are unchecked.", "doubts": ["Some of these results are doubtful; see the notes after them."], "the_clean_boundary": {"strain_percent_and_stress_GPa": {"r²SCAN": [[0.0, -0.2], [3.0, 5.7], [6.0, 10.1], [9.0, 13.5], [10.5, 14.8], [11.25, 15.4], [12.0, 12.2], [15.0, 13.2], [18.0, 11.7, "not fully relaxed"]], "PBEsol": [[0.0, 0.1], [3.0, 6.1], [6.0, 10.5], [9.0, 14.0], [12.0, 16.6], [12.75, 12.5], [13.5, 12.8], [15.0, 13.8], [18.0, 15.8], [21.0, 11.5, "not fully relaxed"]], "RPBE": [[0.0, -0.2], [3.0, 4.2], [6.0, 7.6], [9.0, 10.1], [12.0, 11.9], [12.75, 8.9], [13.5, 9.1], [15.0, 9.7], [18.0, 8.3, "not fully relaxed"], [21.0, 7.8, "not fully relaxed"]]}, "strength_GPa": {"r²SCAN": 15.4, "PBEsol": 16.6, "RPBE": 11.9}, "r²SCAN_at_the_highest_stress": {"mean_sideways_stress_GPa": 8.6, "shear_stress_on_the_plane_GPa": 0.0}, "r²SCAN_structures": {"most_stretched_bond": {"atoms": "Cu–Cu", "length_A": {"at_0_percent": 2.45, "at_the_highest_stress": 2.83}, "its_nearer_atom_from_a_boundary_A": 0.5}, "roomiest_hole": {"at_0_percent": {"radius_to_the_nearest_nucleus_A": 1.9, "that_atom's_first_distance_from_a_boundary_A": 1}, "at_the_highest_stress": {"radius_to_the_nearest_nucleus_A": 2.2, "that_atom's_first_distance_from_a_boundary_A": 2}, "at_18_percent_not_fully_relaxed": {"radius_to_the_nearest_nucleus_A": 2.6, "that_atom's_first_distance_from_a_boundary_A": 2}}, "largest_sideways_slip_between_neighbours_A": {"at_the_highest_stress": 0.1, "at_18_percent_not_fully_relaxed": 2.0}}}, "the_boundary_with_O": {"strain_percent_and_stress_GPa": {"r²SCAN": [[0.0, -2.9], [3.0, 3.8], [6.0, 9.0], [9.0, 12.4], [9.75, 11.3], [10.5, 12.1], [12.0, 12.7, "not fully relaxed"], [15.0, 13.4, "not fully relaxed"], [18.0, 8.4, "not fully relaxed"]], "PBEsol": [[0.0, -2.8], [3.0, 4.1], [6.0, 9.1], [9.0, 12.9], [12.0, 12.4], [15.0, 14.7], [15.75, 13.4], [16.5, 13.9], [18.0, 12.5], [21.0, 10.1, "not fully relaxed"], [24.0, 9.1, "not fully relaxed"]], "RPBE": [[0.0, -2.3], [3.0, 2.9], [6.0, 6.8], [9.0, 9.1], [10.5, 9.7], [11.25, 6.4, "not fully relaxed"], [12.0, 6.1, "not fully relaxed"]]}, "last_stress_before_it_first_gave_way_GPa": {"PBEsol": 12.9}, "strength_GPa": {"r²SCAN": 12.4, "PBEsol": 14.7, "RPBE": 9.7}, "r²SCAN_at_the_highest_stress": {"mean_sideways_stress_GPa": 5.9, "shear_stress_on_the_plane_GPa": 0.1}, "r²SCAN_structures": {"most_stretched_bond": {"atoms": "Cu–O", "length_A": {"at_0_percent": 2.12, "at_the_highest_stress": 2.9}, "its_nearer_atom_from_a_boundary_A": 0.5}, "roomiest_hole": {"at_0_percent": {"radius_to_the_nearest_nucleus_A": 2.0, "that_atom's_first_distance_from_a_boundary_A": 1}, "at_the_highest_stress": {"radius_to_the_nearest_nucleus_A": 2.2, "that_atom's_first_distance_from_a_boundary_A": 1}, "at_18_percent_not_fully_relaxed": {"radius_to_the_nearest_nucleus_A": 3.2, "that_atom's_first_distance_from_a_boundary_A": 2}}, "largest_sideways_slip_between_neighbours_A": {"at_the_highest_stress": 0.8, "at_18_percent_not_fully_relaxed": 1.8}}}, "result": {"strength_GPa": {"r²SCAN": 12.4, "PBEsol": 14.7, "RPBE": 9.7}, "change_from_the_clean_boundary_percent": {"r²SCAN": -19.2, "PBEsol": -11.5, "RPBE": -19.0}, "agreement": "The methods span 34% of the highest strength. In r²SCAN, PBEsol and RPBE it's weaker than the clean boundary. In PBEsol a boundary rearranged before its highest stress, so that comparison is less sure."}, "structure": {"about": "The bicrystal at its highest stress, relaxed in r²SCAN, in Cartesian Å. Its boundaries began near 0.5 and 0.0 of its height.", "cell": [[5.066, 0.0, 0.0], [2.533, 7.6, 0.0], [0.0, 0.0, 26.587]], "atoms": ["Cu 5.05 0.78 0.57", "Cu 1.28 2.83 1.30", "Cu 5.11 4.99 1.73", "Cu 6.34 7.14 2.56", "Cu 5.07 1.63 3.18", "Cu 6.34 3.83 3.69", "Cu 5.07 5.92 4.39", "Cu 1.27 0.42 5.06", "Cu 5.08 2.58 5.65", "Cu 6.34 4.70 6.28", "Cu 5.07 6.80 6.97", "Cu 1.28 1.33 7.57", "Cu 5.08 3.47 8.19", "Cu 6.34 5.57 8.87", "Cu 5.08 7.70 9.48", "Cu 1.28 2.25 10.08", "Cu 5.07 4.38 10.76", "Cu 6.35 6.49 11.45", "Cu 5.07 0.99 11.93", "Cu 1.34 3.02 12.68", "Cu 5.06 7.01 13.90", "Cu 6.35 4.81 14.63", "Cu 5.07 2.57 15.24", "Cu 1.27 0.48 15.84", "Cu 5.06 5.99 16.49", "Cu 1.27 3.84 17.09", "Cu 5.06 1.70 17.72", "Cu 6.33 7.19 18.40", "Cu 5.06 5.07 19.01", "Cu 1.26 2.93 19.61", "Cu 5.06 0.82 20.28", "Cu 6.32 6.31 20.95", "Cu 5.06 4.16 21.50", "Cu 1.26 2.03 22.17", "Cu 5.06 -0.06 22.88", "Cu 6.32 5.36 23.44", "Cu 5.05 3.23 24.01", "Cu 1.26 1.18 24.85", "Cu 5.06 6.59 25.33", "Cu 6.32 4.35 25.91", "Cu 2.56 0.79 0.57", "Cu 3.81 2.81 1.31", "Cu 2.50 4.99 1.74", "Cu 3.81 7.15 2.51", "Cu 2.54 1.63 3.17", "Cu 3.81 3.80 3.75", "Cu 2.54 5.92 4.39", "Cu 3.81 0.42 5.10", "Cu 2.54 2.57 5.64", "Cu 3.81 4.69 6.29", "Cu 2.54 6.79 6.98", "Cu 3.81 1.34 7.57", "Cu 2.54 3.46 8.16", "Cu 3.81 5.57 8.87", "Cu 2.54 7.70 9.48", "Cu 3.81 2.26 10.09", "Cu 2.54 4.36 10.69", "Cu 3.80 6.49 11.45", "Cu 2.54 1.00 11.97", "Cu 3.74 3.02 12.69", "Cu 2.54 6.99 13.85", "Cu 3.78 4.81 14.62", "Cu 2.53 2.59 15.09", "Cu 3.80 0.48 15.84", "Cu 2.53 5.98 16.47", "Cu 3.80 3.83 17.08", "Cu 2.53 1.71 17.71", "Cu 3.79 7.19 18.40", "Cu 2.53 5.07 19.01", "Cu 3.79 2.93 19.61", "Cu 2.53 0.81 20.28", "Cu 3.79 6.31 20.95", "Cu 2.52 4.16 21.50", "Cu 3.79 2.03 22.15", "Cu 2.52 -0.06 22.90", "Cu 3.79 5.37 23.42", "Cu 2.53 3.23 24.02", "Cu 3.79 1.17 24.88", "Cu 2.51 6.59 25.31", "Cu 3.79 4.39 25.89", "O 5.07 4.44 13.04", "O 3.82 6.10 0.58"]}, "notes_on_the_results": {"doubts": ["In r²SCAN, the boundary with O has a step that didn't converge, so its highest stress is less sure.", "In PBEsol, the boundary with O gave way in part before its highest stress, so that is a rearranged structure's, and may depend much on the steps and the shaking."]}, "run_times": ["r²SCAN stresses of the perfect crystal, for its lattice, in VASP (1 atoms): 134 s on 16 vCPUs (AMD EPYC).", "PBEsol stresses of the perfect crystal, for its lattice, in VASP (1 atoms): 50 s on 16 vCPUs (AMD EPYC).", "RPBE stresses of the perfect crystal, for its lattice, in VASP (1 atoms): 94 s on 16 vCPUs (AMD EPYC).", "r²SCAN relaxation in VASP, 18 runs (80 to 82 atoms): 3,790 to 31,304 s each on 32 vCPUs (AMD EPYC, Intel Xeon).", "PBEsol relaxation in VASP, 21 runs (80 to 82 atoms): 1,853 to 25,689 s each on 32 vCPUs (AMD EPYC, Intel Xeon).", "RPBE relaxation in VASP, 17 runs (80 to 82 atoms): 1,741 to 29,829 s each on 32 vCPUs (AMD EPYC, Intel Xeon)."]}